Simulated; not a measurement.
{"series": "Single impacts of H at 25 eV on Si(100), along the normal, aimed at point 1 of an evenly scattered sequence", "what_changes": "the surface's ending or coverage, and with it the atoms at the aim", "about": "These values are gathered from the members' own records, and the series may have further members that aren't given here. A pair of members is compared in the methods that have both. The methods disagree on it if two put it in opposite orders, each by more than any stated margin, and it's otherwise too close to tell if one is within that margin. Signs are counted likewise. A percentage is null where the mean size is within the margin. Agreement between methods doesn't show that they're right.", "quantities": [{"quantity": "the share of its energy that the projectile takes away, in %", "methods_and_checks": ["Each value is from one trajectory of a neutral atom into a slab at rest, by Born–Oppenheimer dynamics in VASP in the functional that is named. It hasn't been checked against measurements. The periodic cells are small, which can change what leaves and the damage. Such cells were tested against much larger ones with Ar, on a learned potential. Where either cell lost an atom off its top, both lost as many in about 70%. The counts of broken bonds differed by 28% of their mean. Bonds are judged by distance."], "members": [{"member": "Si(100)-(2×1), with one Br on each dimer atom", "note": "In r²SCAN: The H goes right through the slab, and keeps 24.49 eV (98.0% of its energy). Nothing else leaves within 100 fs. No bond is left broken or new. Its own record lists a doubt."}, {"member": "Si(100)-(2×1), with one Cl on each dimer atom", "note": "In r²SCAN: The H is reflected, and keeps 19.76 eV (79.0% of its energy). Nothing else leaves within 92 fs. No bond is left broken or new. Its own record lists a doubt.", "r²SCAN": 79.0}, {"member": "Si(100)-(2×1), with one F on each dimer atom", "note": "In r²SCAN: The H is reflected, and keeps 18.86 eV (75.4% of its energy). Nothing else leaves within 170 fs. No bond is left broken or new. Its own record lists a doubt.", "r²SCAN": 75.4}, {"member": "Si(100)-(2×1), with one H on each dimer atom", "note": "In r²SCAN: The H is reflected, and keeps 20.14 eV (80.6% of its energy). Nothing else leaves within 109 fs. No bond is left broken or new. Its own record lists a doubt.", "r²SCAN": 80.6}, {"member": "bare Si(100), with buckled dimers (p(2×2))", "note": "In r²SCAN: The H is reflected, and keeps 14.71 eV (58.8% of its energy). Nothing else leaves within 62 fs. Its own record lists a doubt.", "r²SCAN": 58.8}, {"member": "bare Si(100), with buckled dimers (p(2×2)), after adding 10.2 Cl per nm²", "note": "In r²SCAN: The H goes right through the slab, and keeps 12.89 eV (51.5% of its energy). Nothing else leaves within 66 fs. The impact reaches the slab's back, so the slab wasn't relaxed. Its own record lists a doubt.", "PBEsol": 81.5, "RPBE": 82.9}, {"member": "bare Si(100), with buckled dimers (p(2×2)), after adding 13.5 F per nm²", "note": "In r²SCAN: The H goes right through the slab, and keeps 20.88 eV (83.5% of its energy). Nothing else leaves within 107 fs. No bond is left broken or new. Its own record lists a doubt."}]}, {"quantity": "the projectile's greatest depth beneath the top layer of Si atoms, in Å", "methods_and_checks": ["Each value is from one trajectory of a neutral atom into a slab at rest, by Born–Oppenheimer dynamics in VASP in the functional that is named. It hasn't been checked against measurements. That layer's height is the one above which the slab at rest has about one such atom per 30 Å²."], "members": [{"member": "Si(100)-(2×1), with one Br on each dimer atom", "note": "It goes right through the slab. Its highest Si, which is bonded to 3 Si and 1 Br, lies 0.0 Å above that layer, and its highest atom of any kind 2.1 Å. Its own record lists a doubt."}, {"member": "Si(100)-(2×1), with one Cl on each dimer atom", "note": "Its highest Si, which is bonded to 3 Si and 1 Cl, lies 0.0 Å above that layer, and its highest atom of any kind 1.9 Å. Its own record lists a doubt.", "r²SCAN": 1.8}, {"member": "Si(100)-(2×1), with one F on each dimer atom", "note": "Its highest Si, which is bonded to 3 Si and 1 F, lies 0.0 Å above that layer, and its highest atom of any kind 1.5 Å. Its own record lists a doubt.", "r²SCAN": 7.17}, {"member": "Si(100)-(2×1), with one H on each dimer atom", "note": "Its highest Si, which is bonded to 3 Si and 1 H, lies 0.0 Å above that layer, and its highest atom of any kind 1.4 Å. Its own record lists a doubt.", "r²SCAN": 1.8}, {"member": "bare Si(100), with buckled dimers (p(2×2))", "note": "Its highest Si, which is bonded to 3 Si, lies 0.0 Å above that layer, and its highest atom of any kind 0.0 Å. Its own record lists a doubt.", "r²SCAN": 4.62}, {"member": "bare Si(100), with buckled dimers (p(2×2)), after adding 10.2 Cl per nm²", "note": "It goes right through the slab. Its highest Si, which is bonded to 1 Si and 3 Cl, lies 2.8 Å above that layer, and its highest atom of any kind 3.8 Å. Its own record lists a doubt.", "PBEsol": 3.22, "RPBE": 3.47}, {"member": "bare Si(100), with buckled dimers (p(2×2)), after adding 13.5 F per nm²", "note": "It goes right through the slab. Its highest Si, which is bonded to 2 Si and 2 F, lies 0.2 Å above that layer, and its highest atom of any kind 1.2 Å. Its own record lists a doubt."}]}, {"quantity": "the greatest kinetic energy of any of the slab's atoms, in eV", "methods_and_checks": ["Each value is from one trajectory of a neutral atom into a slab at rest, by Born–Oppenheimer dynamics in VASP in the functional that is named. It hasn't been checked against measurements."], "members": [{"member": "Si(100)-(2×1), with one Br on each dimer atom", "note": "Its own record lists a doubt.", "r²SCAN": 0.18}, {"member": "Si(100)-(2×1), with one Cl on each dimer atom", "note": "Its own record lists a doubt.", "r²SCAN": 3.2}, {"member": "Si(100)-(2×1), with one F on each dimer atom", "note": "Its own record lists a doubt.", "r²SCAN": 2.34}, {"member": "Si(100)-(2×1), with one H on each dimer atom", "note": "Its own record lists a doubt.", "r²SCAN": 3.13}, {"member": "bare Si(100), with buckled dimers (p(2×2))", "note": "Its own record lists a doubt.", "r²SCAN": 2.92}, {"member": "bare Si(100), with buckled dimers (p(2×2)), after adding 10.2 Cl per nm²", "note": "Its own record lists a doubt.", "r²SCAN": 3.48, "PBEsol": 1.93, "RPBE": 3.42}, {"member": "bare Si(100), with buckled dimers (p(2×2)), after adding 13.5 F per nm²", "note": "Its own record lists a doubt.", "r²SCAN": 1.39}]}, {"quantity": "the potential energy at the step with the greatest force on the projectile, in eV", "methods_and_checks": ["Single points in VASP on structures from one r²SCAN trajectory for each member, counted from the slab at rest and the projectile far away. All the methods share those structures, and what an impact leaves is partly chance, so their agreement doesn't make a jump between members a trend. No such energy has been checked against a measurement."], "members": [{"member": "Si(100)-(2×1), with one Br on each dimer atom", "note": "Its own record lists a doubt.", "r²SCAN": 4.39, "r²SCAN+rVV10": 4.34, "PBEsol": 4.09, "RPBE": 4.52}, {"member": "Si(100)-(2×1), with one Cl on each dimer atom", "note": "Its own record lists a doubt.", "r²SCAN": 23.08, "r²SCAN+rVV10": 23.06, "PBEsol": 22.91, "RPBE": 23.28}, {"member": "Si(100)-(2×1), with one F on each dimer atom", "note": "Its own record lists a doubt.", "r²SCAN": 18.48, "r²SCAN+rVV10": 18.44, "PBEsol": 18.09, "RPBE": 18.64}, {"member": "Si(100)-(2×1), with one H on each dimer atom", "note": "Its own record lists a doubt.", "r²SCAN": 22.72, "r²SCAN+rVV10": 22.7, "PBEsol": 22.57, "RPBE": 22.93}, {"member": "bare Si(100), with buckled dimers (p(2×2))", "note": "Its own record lists a doubt.", "r²SCAN": 20.61, "r²SCAN+rVV10": 20.58, "PBEsol": 20.35, "RPBE": 20.86}, {"member": "bare Si(100), with buckled dimers (p(2×2)), after adding 10.2 Cl per nm²", "note": "Its own record lists a doubt.", "r²SCAN": 23.62, "r²SCAN+rVV10": 23.6, "PBEsol": 23.49, "RPBE": 23.86}, {"member": "bare Si(100), with buckled dimers (p(2×2)), after adding 13.5 F per nm²", "note": "Its own record lists a doubt.", "r²SCAN": 14.81, "r²SCAN+rVV10": 14.79, "PBEsol": 14.63, "RPBE": 14.92}], "agreement": {"margin": 0.2, "all methods": {"on_each_member's_sign": {"agree": 7, "disagree": 0}, "on_each_pair's_order": {"agree": 21, "disagree": 0}}, "r²SCAN+rVV10 against r²SCAN": {"on_each_member's_sign": {"agree": 7, "disagree": 0}, "on_each_pair's_order": {"agree": 21, "disagree": 0}, "mean_difference": -0.0286, "mean_absolute_difference_as_percent_of_the_mean_size": 0.2, "mean_absolute_difference_in_changes_between_members_as_percent_of_their_mean_size": 0.2}, "PBEsol against r²SCAN": {"on_each_member's_sign": {"agree": 7, "disagree": 0}, "on_each_pair's_order": {"agree": 21, "disagree": 0}, "mean_difference": -0.226, "mean_absolute_difference_as_percent_of_the_mean_size": 1.2, "mean_absolute_difference_in_changes_between_members_as_percent_of_their_mean_size": 1.5}, "RPBE against r²SCAN": {"on_each_member's_sign": {"agree": 7, "disagree": 0}, "on_each_pair's_order": {"agree": 21, "disagree": 0}, "mean_difference": 0.186, "mean_absolute_difference_as_percent_of_the_mean_size": 1.0, "mean_absolute_difference_in_changes_between_members_as_percent_of_their_mean_size": 0.9}}}]}